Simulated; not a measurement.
{"formula": "CuCoZrS4", "space_group": "Imma", "property": "Seebeck coefficient against doping and temperature", "of": {"carriers": "holes"}, "method": {"name": "Boltzmann equation at a constant relaxation time, on HSE06's bands with spin–orbit coupling", "program": "The DFT code and BoltzTraP2 26.3.1", "known_error": "In our tests on 16 doped crystals with gaps under 1 eV in r²SCAN, it missed 66 measured coefficients by 20 μV/K in the median, and nine in ten by under 70. Our tests had bands that were fitted to HSE06's levels at fewer k-points."}, "notes": ["Each mass is that of one parabolic band with as many holes and the same conductivity or Seebeck coefficient. Those are of the holes alone, and count the undoped crystal's own among them.", "The values without an axis are for grains of all orientations side by side.", "While one sign of carrier conducts, the coefficient depends on how the relaxation time changes with energy, and not on its length. The second set of values has scattering in proportion to the density of states, which in doped crystals missed measurements by more, nearly always falling short, and sometimes had the wrong sign.", "The highest power factor is sought among the dopings of 10¹⁷ to 10²¹ per cm³ that give the coefficient the carriers' own sign, and leave the Fermi level within 0.5 eV of the gap.", "Doping only moves the Fermi level in the static crystal's bands, which is crude at 10²¹ per cm³. Phonon drag and polarons are left out, and whether the crystal can be so doped or so heated isn't calculated.", "The remaining notes are on the crystal's structure and ground state.", "r²SCAN puts Cu's and Ag's filled d levels too high, so such a compound's gap is typically 0.6 to 1.1 eV too narrow, and can close."], "caution": "Some of these results are doubtful; see the notes after them.", "values": {"net_doping_per_cm3": [1e+18, 1e+19, 1e+20, 1e+21], "seebeck_coefficient_microvolt_per_K": {"300 K": [519, 327, 166, 49], "600 K": [639, 443, 253, 94], "900 K": [369, 494, 305, 129]}, "seebeck_coefficient_with_scattering_by_density_of_states_microvolt_per_K": {"300 K": [418, 229, 94, 28], "600 K": [550, 357, 181, 57], "900 K": [45, 410, 237, 82]}, "seebeck_coefficient_by_axis_microvolt_per_K": {"a": {"300 K": [497, 305, 150, 47], "600 K": [622, 425, 239, 91], "900 K": [325, 482, 295, 127]}, "b": {"300 K": [569, 373, 195, 51], "600 K": [665, 468, 273, 94], "900 K": [288, 504, 315, 128]}, "c": {"300 K": [528, 335, 168, 52], "600 K": [644, 447, 257, 97], "900 K": [552, 502, 309, 132]}}, "conductivity_over_relaxation_time_1e18_per_ohm_m_s": {"300 K": [0.04, 0.39, 3.7, 34], "600 K": [0.036, 0.36, 3.6, 33], "900 K": [0.054, 0.34, 3.4, 31]}, "conductivity_over_relaxation_time_by_axis_1e18_per_ohm_m_s": {"a": {"300 K": [0.065, 0.63, 5.3, 40], "600 K": [0.05, 0.5, 4.7, 39], "900 K": [0.073, 0.44, 4.3, 38]}, "b": {"300 K": [0.023, 0.23, 2.7, 33], "600 K": [0.028, 0.29, 3.0, 31], "900 K": [0.051, 0.3, 3.0, 29]}, "c": {"300 K": [0.031, 0.31, 3.0, 29], "600 K": [0.03, 0.3, 3.0, 29], "900 K": [0.04, 0.29, 2.9, 27]}}, "undoped_seebeck_coefficient_microvolt_per_K": {"600 K": -215, "900 K": -86}, "undoped_seebeck_coefficient_with_scattering_by_density_of_states_microvolt_per_K": {"600 K": -580, "900 K": -316}, "undoped_seebeck_coefficient_by_axis_microvolt_per_K": {"a": {"600 K": -238, "900 K": -140}, "b": {"600 K": -415, "900 K": -191}, "c": {"600 K": 352, "900 K": 269}}, "undoped_conductivity_over_relaxation_time_1e18_per_ohm_m_s": {"600 K": 0.0013, "900 K": 0.045}, "undoped_conductivity_over_relaxation_time_by_axis_1e18_per_ohm_m_s": {"a": {"600 K": 0.0019, "900 K": 0.063}, "b": {"600 K": 0.0015, "900 K": 0.048}, "c": {"600 K": 0.00061, "900 K": 0.024}}, "undoped_carriers_of_each_sign_per_cm3": {"600 K": 1.3e+16, "900 K": 5.6e+17}, "fermi_level_below_the_valence_band_top_eV": {"300 K": [-0.08, -0.02, 0.06, 0.23], "600 K": [-0.24, -0.12, 0.02, 0.22], "900 K": [-0.4, -0.23, -0.05, 0.2]}, "conductivity_mass_in_electron_masses": {"300 K": [0.71, 0.72, 0.77, 0.83], "600 K": [0.78, 0.78, 0.79, 0.85], "900 K": [0.82, 0.82, 0.83, 0.9]}, "seebeck_mass_in_electron_masses": {"300 K": [1.2, 1.3, 1.5, 1.7], "600 K": [1.6, 1.6, 1.6, 1.7], "900 K": [1.6, 1.6, 1.6, 1.6]}, "highest_power_factor_over_relaxation_time_1e10_W_per_m_K2_s": {"300 K": 12, "600 K": 32, "900 K": 53}, "doping_at_that_power_factor_per_cm3": {"300 K": 3e+20, "600 K": 5e+20, "900 K": 7e+20}, "seebeck_coefficient_at_that_power_factor_microvolt_per_K": {"300 K": 108, "600 K": 139, "900 K": 150}, "gap_of_these_bands_eV": 0.85}, "structure": {"cell": {"a": 7.125, "b": 7.084, "c": 9.916}, "sites": [["Cu", "4e", 0, 0.25, 0.6193], ["Co", "4a", 0, 0, 0], ["Zr", "4c", 0.25, 0.25, 0.25], ["S", "8h", 0, -0.0029, 0.2359], ["S", "8i", 0.2181, 0.25, 0.9937]], "relaxed_in": "r²SCAN", "starting_structure": "a guess, made by putting other elements into a structure that a learned potential had relaxed, and scaling its cell"}, "ground_state": {"method": "r²SCAN", "program": "dft", "energy_above_hull_meV_per_atom": 71, "magnetic_order": "none"}, "notes_on_the_results": {"notes": ["HSE06's levels were calculated at every k-point. A rough fit to them, from r²SCAN's bands, served only to choose the first of those k-points.", "The bands have a gap of 0.85 eV, against a gap of 0.31 eV in r²SCAN with spin–orbit coupling. HSE06 was made self-consistent on a thin k-mesh, which can widen a narrow gap by about 0.05 eV.", "Within 0.3 eV of their top, the valence bands have maxima at Γ (one valley), at Γ (one valley, 0.03 eV lower) and at Γ (one valley, 0.09 eV lower).", "The sums count the calculated bands' states within 1.2 eV of the band edges, with BoltzTraP2's limit on the Fermi function's argument (fd._FD_XMAX) set to 60. For the second set, our script finds the mean squared velocity at each energy in bins of 0.005 meV, on up to eight randomly shifted k-meshes.", "BoltzTraP2 interpolated the bands from 194 k-points that symmetry leaves distinct, and misses further points near the edges by about 2 meV. As a check, the sums were repeated with those further points in the interpolation, with other random shifts. That changes the given tables of Seebeck coefficients and conductivities by 1% or less, with a coefficient's size taken as at least 86 μV/K and at most 500.", "The undoped crystal's own electrons and holes change the coefficient by 10 μV/K or more up to 10¹⁸ per cm³ at 900 K, and the second set's often at heavier doping and lower temperature too. Those values hang on the gap, and on giving electrons and holes the same relaxation time.", "The undoped values hang on the gap, and the coefficient above all on the assumption that electrons and holes have the same relaxation time. At 600 K they hold only for a perfect crystal, since a real one's defects can outnumber so few carriers. At 300 K so few carriers cross the gap that they aren't given."]}, "run_times": {"this_property": ["r²SCAN+SOC single point with band energies, 9 runs (14 atoms, 4×4×4 k-mesh): from 23 s (bands at 78 k-points) to 55 s (bands at 76 k-points) on 16 vCPUs, summing to 5.1 min.", "Gaussian-process model of a hybrid's correction to the bands, 5 runs: 2 to 5 s each on 4 vCPUs (Intel Xeon), summing to 14 s.", "HSE06+SOC single point with band energies, 4 runs (14 atoms, 16 k-points, light settings): from 2.6 min (bands at 12 k-points) to 3.6 min (bands at 18 k-points) on 16 vCPUs (Intel Xeon), summing to 12 min.", "HSE06+SOC single point with band energies, 4 runs (14 atoms, 16 k-points, light settings): from 11 min (bands at 16 k-points) to 26 min (bands at 81 k-points) on 16 vCPUs (Intel Xeon), summing to 81 min.", "BoltzTraP2, band interpolation and Boltzmann transport, 2 runs (14 atoms, 9 bands): 10 s (226 irreducible k-points) and 19 s (194 irreducible k-points) on 4 vCPUs.", "BoltzTraP2, band interpolation and search for valleys (14 atoms, 9 bands, 194 irreducible k-points): 3 s on 4 vCPUs (Intel Xeon).", "Together these used 26 vCPU-hours."]}}